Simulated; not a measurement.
{"property": "how strain changes a point defect's energies", "host": "wurtzite GaN", "formula": "GaN", "defect": "Ca on a site of Ga paired with Sn on a site of Ga", "symbol": "Ca_Ga–Sn_Ga", "method": "Plane-wave PAW DFT, in a supercell of 300 sites with one k-point at Γ, Gaussian smearing of 0.01 eV and no symmetry, at 0 K and without vibrations, dispersion or spin–orbit coupling. Each charge starts from its own lowest site, structure and spin, which a search of many sites, rebonded shapes and random moves had found in r²SCAN and HSE06, without strain and with an older build. HSE06 relaxed the atoms to 0.005 eV/Å without strain, and to 0.01 at each strain of the series. DD-r²SCAN, r²SCAN and HSEsol each moved the atoms again, without strain. Each method has its own lattice and elastic constants, and its cutoff's middle is 510 eV in HSE06, 570 eV in DD-r²SCAN, 570 eV in r²SCAN and 570 eV in HSEsol. DD-r²SCAN is a dielectric-dependent global hybrid on r²SCAN, whose 18.4% of exact exchange is the inverse of r²SCAN's optical permittivity. G₀W₀ gives only the slope of the host's gap, on r²SCAN's orbitals and lattice and among 6×6×2 k-points, and warned that its gap or screening isn't converged. Each relaxed cell was searched for lower electronic states, with an open shell's net spin held. A strained one starts from the unstrained structure and magnetic order, so another form may come lower under strain. Dipoles come from the stress less the perfect supercell's, averaged over the defect's own symmetry. Charged formation energies have Kumagai and Oba's correction, with r²SCAN's static permittivity and its slope in the strain. Their dipoles take the band edge's own slope, in place of the program's estimated offset.", "known_error": "Against measurements, and as a share of their mean size, HSE06 missed the volumes of 12 dopants in Si, Ge, GaAs and diamond by 20% on average, the pressure shifts of 16 levels in Si, Ge, GaAs and InP by 19%, and the traceless dipoles of 6 defects in Si and diamond by 26%, with every clear sign right. Most of those levels' shifts are largely the band's own. No other host was checked, and so no oxide or nitride.", "definitions": "Strain and stress are positive in tension. The conventional cell's a lies along x and its b in the plane of x and y, and tensors are listed as xx, yy, zz, yz, xz and xy. The elastic dipole is minus the formation energy's slope in the strain, with the atoms' chemical potentials fixed. The relaxation volume is that energy's slope in the pressure, where 1 Å³ is 6.24 meV/GPa. It's the crystal's change of volume at a fixed number of sites. An atom's listed neighbours are only its nearest, and may leave out bonds that are over about a tenth longer. A charged defect's values depend on where its electrons go, and have the Fermi level tied to the valence band's top unless they name the conduction band. Where a strain splits either edge, dipoles and slopes take its mean, while the series takes the highest valence state and the lowest conduction one. Under biaxial strain the crystal is a film on the named plane with a free face, and under uniaxial stress a bar along the named direction with free sides, both by linear elasticity. Slopes are for the printed orientation under each equivalent plane or direction. The series takes at each sign the one that lowers the energy most, as if the defect could turn. Each charge is oriented and turned by itself, so the difference of two charges' printed slopes needn't be a level's. The values hold only for the printed form and its copies under the host's symmetry. Any form on an unlike site or along an unlike bond (basal instead of along c, or the reverse) wasn't strained, though it can lie close in energy and have slopes of the other sign.", "notes": ["r²SCAN has no value for the charge +1, since its spin was shared out differently."], "host_crystal": {"space_group": "P6_3mc", "a_b_c_Å": {"HSE06": [3.185, 3.185, 5.178], "DD-r²SCAN": [3.171, 3.171, 5.157], "r²SCAN": [3.184, 3.184, 5.184], "HSEsol": [3.162, 3.162, 5.143]}, "volume_per_atom_Å3": {"HSE06": 11.37, "DD-r²SCAN": 11.23, "r²SCAN": 11.38, "HSEsol": 11.13}, "bulk_modulus_GPa": {"HSE06": 199, "DD-r²SCAN": 209, "r²SCAN": 196, "HSEsol": 210}, "elastic_constants_in_HSE06_GPa": {"C11": 368, "C12": 134, "C13": 96, "C33": 402, "C44": 101, "C66": 117}, "band_gap_eV": {"HSE06": 3.22, "DD-r²SCAN": 3.81, "r²SCAN": 2.37, "HSEsol": 3.33}, "gap_under_pressure_meV_per_GPa": {"HSE06": 38.6, "DD-r²SCAN": 37.6, "r²SCAN": 35.7, "HSEsol": 36.7, "G₀W₀": 46.2}, "dipole_to_add_per_unit_charge_for_the_conduction_band_in_HSE06_eV": [5.9, 5.9, 11.2, 0.0, 0.0, 0.0]}, "states": [{"charge": 1, "net_spin_μB": 1, "structure_in_HSE06": {"point_group_within_0.04_Å": "1", "in_words": "One Sn has 4 N at 2.00 to 2.05 Å, and lies on a site of Ga, which in the perfect crystal has 4 neighbours at a mean 1.95 Å. One Ca has 4 N at 2.18 to 2.27 Å and 3 Ga at 3.10 to 3.12 Å, and lies 0.22 Å from a site of Ga, which in the perfect crystal has 4 neighbours at a mean 1.95 Å. The host's other largest moves are N by 0.45 Å. The largest moments, in μB, are 0.65 on N.", "nearest_atoms_Å": ["Sn -0.85 0.45 1.39", "Ca 0.85 -0.45 -1.39", "N 0.83 -0.51 0.88", "N -2.53 -0.51 0.73", "N -0.86 2.38 0.73", "N -0.86 0.46 3.44", "N 0.74 -2.56 -1.91", "N -1.05 0.56 -1.87", "N 2.70 0.67 -1.96", "Ga 0.74 -2.39 -3.80", "Ga 2.39 0.49 -3.92", "Ga -0.91 0.48 -3.79"]}, "Bader_charges_and_volumes_in_HSE06": "Sn +2.07 e and 12.9 Å³; Ca +1.47 e and 11.5 Å³; the perfect host's Ga +1.69 e and 9.1 Å³; the perfect host's N -1.69 e and 13.7 Å³", "elastic_dipole_eV": {"HSE06": [24.2, 24.6, 16.5, -0.3, -0.3, 0.1], "DD-r²SCAN": [25.6, 25.8, 17.2, -0.4, -0.3, 0.2], "HSEsol": [24.8, 25.2, 16.5, -0.4, -0.3, 0.2]}, "relaxation_volume_Å3": {"HSE06": 17.5, "DD-r²SCAN": 17.5, "HSEsol": 16.9}, "relaxation_volume_with_the_Fermi_level_at_the_conduction_band_Å3": {"HSE06": 23.7, "DD-r²SCAN": 23.5, "HSEsol": 22.8}, "slopes_of_the_formation_energy": {"meV_per_%_of_biaxial_strain": {"(0 0 1)": {"HSE06": -409, "DD-r²SCAN": -430, "HSEsol": -417}}, "meV_per_%_of_strain_under_uniaxial_stress": {"[1 0 0]": {"HSE06": -136, "DD-r²SCAN": -143, "HSEsol": -137}, "[1 1 0]": {"HSE06": -141, "DD-r²SCAN": -148, "HSEsol": -143}, "[0 1 0]": {"HSE06": -139, "DD-r²SCAN": -144, "HSEsol": -139}}}}, {"charge": 0, "net_spin_μB": 0, "structure_in_HSE06": {"point_group_within_0.1_Å": "m", "in_words": "One Ca has 4 N at 2.20 to 2.26 Å and 3 Ga at 3.11 to 3.13 Å, and lies on a site of Ga, which in the perfect crystal has 4 neighbours at a mean 1.95 Å. One Sn has 4 N at 2.00 to 2.05 Å, and lies on a site of Ga, which in the perfect crystal has 4 neighbours at a mean 1.95 Å. The host's other largest moves are N by 0.31 Å and N by 0.31 Å.", "nearest_atoms_Å": ["Ca -0.82 0.47 -1.37", "Sn 0.82 -0.47 1.37", "N -0.86 0.50 0.90", "N 0.82 -2.40 0.70", "N 2.49 0.49 0.70", "N 0.83 -0.48 3.42", "N -0.78 2.59 -1.96", "N -2.63 -0.62 -1.96", "N 1.04 -0.60 -1.92", "Ga -0.78 2.36 -3.84", "Ga -2.43 -0.50 -3.84", "Ga 0.86 -0.49 -3.82"]}, "Bader_charges_and_volumes_in_HSE06": "Ca +1.46 e and 11.4 Å³; Sn +2.06 e and 12.9 Å³", "elastic_dipole_eV": {"HSE06": [23.2, 23.3, 17.4, 0.1, -0.1, 0.1], "DD-r²SCAN": [24.4, 24.5, 18.1, 0.1, -0.1, 0.1], "r²SCAN": [23.3, 23.5, 17.4, 0.1, -0.1, 0.1], "HSEsol": [23.8, 24.0, 17.7, 0.1, -0.1, 0.1]}, "relaxation_volume_Å3": {"HSE06": 17.2, "DD-r²SCAN": 17.1, "r²SCAN": 17.5, "HSEsol": 16.7}, "slopes_of_the_formation_energy": {"meV_per_%_of_biaxial_strain": {"(0 0 1)": {"HSE06": -382, "DD-r²SCAN": -401, "r²SCAN": -386, "HSEsol": -390}}, "meV_per_%_of_strain_under_uniaxial_stress": {"[1 0 0], [0 1 0]": {"HSE06": -129, "DD-r²SCAN": -134, "r²SCAN": -130, "HSEsol": -130}, "[1 1 0]": {"HSE06": -131, "DD-r²SCAN": -137, "r²SCAN": -132, "HSEsol": -132}}}}], "levels": [{"transition": "(+1/0)", "above_the_valence_band_eV": {"HSE06": 0.26, "DD-r²SCAN": 0.54, "HSEsol": 0.22}, "growth_of_its_distance_from_the_valence_band_meV_per_GPa": {"HSE06": -2, "DD-r²SCAN": -2, "HSEsol": -2}, "growth_of_its_distance_from_the_conduction_band_meV_per_GPa": {"HSE06": 41, "DD-r²SCAN": 40, "HSEsol": 38}}], "agreement_of_the_methods": "Each of the defect's volumes and slopes has 3 to 4 methods. Of the 11 that aren't close to zero, they agree on every sign, and their range is a median 5% of the largest size.", "series_in_HSE06": {"hydrostatic_pressure": {"volume_change_%": [-1.5, 0.0, 1.5], "pressure_GPa": [3.09, 0.0, -2.88], "band_gap_eV": [3.341, 3.225, 3.11], "charge_+1": {"change_in_formation_energy_meV": [329, 0, -321], "the_same_at_the_conduction_band_meV": [445, 0, -436], "mean_distance_from_Sn_to_its_4_nearest_N_Å": [2.027, 2.035, 2.043], "mean_distance_from_Ca_to_its_4_nearest_N_Å": [2.211, 2.223, 2.236]}, "charge_0": {"change_in_formation_energy_meV": [324, 0, -315], "mean_distance_from_Ca_to_its_4_nearest_N_Å": [2.207, 2.219, 2.231], "mean_distance_from_Sn_to_its_4_nearest_N_Å": [2.025, 2.033, 2.041]}, "(+1/0)_above_the_valence_band_eV": [0.259, 0.264, 0.27]}, "biaxial_strain_on_(0 0 1)": {"strain_%": [-2.0, -1.0, 0.0, 1.0, 2.0], "stress_GPa": [-9.77, -4.71, 0.0, 4.37, 8.4], "volume_change_per_unit_strain": 1.52, "band_gap_eV": [3.321, 3.282, 3.225, 3.094, 2.944], "rise_of_the_valence_top_beyond_its_mean_slope_meV": [15, 4, 0, 62, 137], "charge_+1": {"change_in_formation_energy_meV": [816, 409, 0, -349, -686], "the_same_at_the_conduction_band_meV": [912, 466, 0, -480, -967], "mean_distance_from_Sn_to_its_4_nearest_N_Å": [2.016, 2.026, 2.035, 2.045, 2.054], "mean_distance_from_Ca_to_its_4_nearest_N_Å": [2.195, 2.208, 2.223, 2.239, 2.255]}, "charge_0": {"change_in_formation_energy_meV": [751, 379, 0, -383, -766], "mean_distance_from_Ca_to_its_4_nearest_N_Å": [2.192, 2.205, 2.219, 2.234, 2.249], "mean_distance_from_Sn_to_its_4_nearest_N_Å": [2.014, 2.024, 2.033, 2.043, 2.052]}, "(+1/0)_above_the_valence_band_eV": [0.2, 0.234, 0.264, 0.23, 0.184]}, "uniaxial_stress_along_[1 0 0]_unless_another_is_named": {"strain_%": [-1.0, 0.0, 1.0], "stress_GPa": [-3.15, 0.0, 3.02], "volume_change_per_unit_strain": 0.52, "band_gap_eV": [3.206, 3.225, 3.166], "rise_of_the_valence_top_beyond_its_mean_slope_meV": [39, 0, 36], "charge_+1": {"direction": ["[1 0 0]", null, "[1 1 0]"], "change_in_formation_energy_meV": [169, 0, -110], "the_same_at_the_conduction_band_meV": [150, 0, -169], "mean_distance_from_Sn_to_its_4_nearest_N_Å": [2.032, 2.035, 2.039], "mean_distance_from_Ca_to_its_4_nearest_N_Å": [2.219, 2.223, 2.229]}, "charge_0": {"direction": ["[1 0 0]", null, "[1 1 0]"], "change_in_formation_energy_meV": [126, 0, -134], "mean_distance_from_Ca_to_its_4_nearest_N_Å": [2.214, 2.219, 2.224], "mean_distance_from_Sn_to_its_4_nearest_N_Å": [2.03, 2.033, 2.036]}, "(+1/0)_above_the_valence_band_eV": [0.22, 0.264, 0.24]}}, "run_times": ["HSE06 relaxation and search for lower states of the perfect supercell, in the DFT code (300 atoms): 44 s on one H100.", "HSE06 relaxation and search for lower states, in the DFT code, 2 runs (300 atoms): 48 to 51 s each on one H100.", "HSE06 relaxations and searches for lower states under strain of the perfect supercell, in the DFT code, 4 runs (300 atoms): 83 to 145 s each on one H200.", "HSE06 relaxations and searches for lower states under strain, in the DFT code, 2 runs (300 atoms): 348 to 398 s each on one H100.", "DD-r²SCAN relaxation and search for lower states of the perfect supercell, in the DFT code (300 atoms): 58 s on one H200.", "DD-r²SCAN relaxation and search for lower states, in the DFT code, 2 runs (300 atoms): 65 to 78 s each on one H100.", "r²SCAN relaxation and search for lower states of the perfect supercell, in the DFT code (300 atoms): 103 s on 32 vCPUs (AMD EPYC).", "r²SCAN relaxation and search for lower states, in the DFT code, 2 runs (300 atoms): 139 to 458 s each on 32 vCPUs (AMD EPYC 9755).", "HSEsol relaxation and search for lower states of the perfect supercell, in the DFT code (300 atoms): 53 s on one H200.", "HSEsol relaxation and search for lower states, in the DFT code, 2 runs (300 atoms): 62 to 73 s each on one H100."]}